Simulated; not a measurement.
{"formula": "Sc4RhPd2", "space_group": "R-3m", "property": "plasma frequency and Fermi velocity", "method": {"name": "r²SCAN", "program": "The DFT code and BoltzTraP2 26.3.1", "known_error": "In our tests on 28 metals, its plasma frequencies missed the measured ones by 13% in the median and were mostly too high, most of all in the magnets Fe and FeSn, at 1.7 and 2.6 times the measured."}, "notes": ["BoltzTraP2 interpolated the bands from 144 irreducible k-points. The sums over the Fermi surface are at 300 K, without spin–orbit coupling. The plasma frequency is Drude's, unscreened. All electrons are taken to have one mean free path λ, which isn't calculated. Correlations that make electrons heavier are left out."], "structure": {"cell": {"a": 4.572, "c": 22.536}, "sites": [["Sc", "6c", 0, 0, 0.1247], ["Sc", "6c", 0, 0, 0.3756], ["Rh", "3a", 0, 0, 0], ["Pd", "6c", 0, 0, 0.2517]], "relaxed_in": "r²SCAN", "starting_structure": "a guess, made by putting other elements into a known structure and scaling its cell"}, "values": {"plasma_frequency_eV": 3.54, "rms_fermi_velocity_1e5_m_per_s": 4.7, "resistivity_times_mean_free_path_1e-16_ohm_m2": 19.1, "lowest_plasma_frequency_eV": 3.31, "highest_plasma_frequency_eV": 3.65, "resistivity_times_mean_free_path_along_best_axis_1e-16_ohm_m2": 18.0, "resistivity_times_mean_free_path_along_worst_axis_1e-16_ohm_m2": 21.6}, "ground_state": {"method": "r²SCAN", "program": "dft", "energy_above_hull_meV_per_atom": 49, "magnetic_order": "none"}, "notes_on_the_results": {"notes": ["The plasma frequency is 3.65 eV in the ab plane and 3.31 along c, with a root mean square of 3.54. On their own k-mesh, these sums have 0.42 states per eV and atom at the Fermi level.", "The resistivity times λ is 18.0 × 10⁻¹⁶ Ω m² in the ab plane and 21.6 along c, with a harmonic mean of 19.1."]}, "run_times": {"this_property": ["r²SCAN single point with band energies, 2 runs (7 atoms, 392 k-points): 14 s (bands at 58 k-points) and 21 s (bands at 144 k-points) on 4 vCPUs (AMD EPYC).", "r²SCAN single point with band energies (7 atoms, 392 k-points, bands at 320 k-points): 12 s on 16 vCPUs (AMD EPYC).", "BoltzTraP2, band interpolation and Boltzmann transport, 2 runs (7 atoms, 4 bands): 3 s (58 irreducible k-points) and 3 s (144 irreducible k-points) on 4 vCPUs (AMD EPYC).", "Together these used 5.9 vCPU-minutes."]}}